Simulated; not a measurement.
{"formula": "SrLa5Al3", "space_group": "P6_3/mcm", "property": "Bader charges", "method": {"name": "r²SCAN, with Bader's analysis of the density", "program": "our DFT code", "known_error": "In our tests on over 100 crystals, our DFT code's and VASP's mean charges of an element differed by 0.01 e in the median, and by about 0.3 e at most, in perchlorates, where our DFT code's match a calculation with all the electrons."}, "notes": ["A Bader charge is not an oxidation state: in a salt it's usually smaller, and in an alloy it also counts how the atoms share the space.", "Our own script averages the atoms' charges, and gives any maximum of the density on a bond between two like atoms of a non-metal or metalloid to those atoms.", "Electrons between the atoms, as in an electride, count as an atom's unless the density has a maximum there."], "values": {"mean_charges_e": {"Sr": 1.12, "La": 0.83, "Al": -1.76}, "mean_basin_volumes_Å3": {"Sr": 21.9, "La": 28.7, "Al": 38.6}}, "structure": {"cell": {"a": 9.549, "c": 7.121}, "sites": [["Sr", "2b", 0, 0, 0], ["La", "4d", "1/3", "2/3", 0], ["La", "6g", 0.3387, 0, 0.25], ["Al", "6g", 0.669, 0, 0.25]], "relaxed_in": "r²SCAN", "starting_structure": "a guess, made by putting other elements into a known structure and scaling its cell"}, "ground_state": {"method": "r²SCAN", "program": "our DFT code", "energy_above_hull_meV_per_atom": 58, "magnetic_order": "none"}, "run_times": {"this_property": ["Our DFT code, r²SCAN single point with Bader charges (18 atoms, 189 k-points): 18 s on 16 vCPUs (AMD EPYC)."]}}